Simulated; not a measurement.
{"material": "P-62m Pd₂Ge(10-10) on Fm-3m CaF₂(111)", "family": "metals on semiconductors and insulators", "design": {"substrate": "CaF2", "film": "Pd2Ge", "fit": 1}, "method": "One abrupt interface between two stoichiometric slabs in vacuum, at 0 K, with the film strained to the substrate. Indices are on the axes of each space group's standard setting. Each crystal was relaxed beforehand in r²SCAN+rVV10 in VASP. The learned potential PET-MAD ranked its faces and endings, and with D3 chose the arrangement, and but for magnetic metals and some other magnets set the film's thinning and inner displacements and each slab's far face, which DFT holds as they are. r²SCAN+rVV10 in our DFT code (PAW, 480 eV, dipole correction) relaxed up to 6 Å on each side of the interface, and the same atoms of each slab alone, for up to three pairs of endings. The values are those of the pair with the highest work of separation less the cost of its two cuts, which is the potential's less what the bare slabs gain in DFT. Band edges are those of the unstrained bulk crystals in HSE06, plus any spin–orbit shift from r²SCAN in VASP, lined up by the atoms' potentials in each slab's middle, and followed to the interface along any field there.", "check_against_measurements": {"summary": "The barriers were compared with published measurements on 249 pairs, whatever face was measured and with a pair's two barriers related by its measured gap, and were 0.45 eV off for electrons and 0.53 for holes (root mean square), with the largest misses on wide gaps. Their differences between two substrates under one metal beat predicting none, though for electrons only narrowly without the gaps of over 5 eV, but those between two metals on one substrate didn't: they were 0.44 eV off against 0.38, though 70% of those measured at 0.2 eV or more had the right sign. The works were compared with those of 62 pairs, mostly from liquid drops on ceramics or glass and then raised by 28% (the median by which the solid metals' calculated surface energies exceed their liquids' measured surface tensions), and were 0.76 J/m² too high on average, most of all on nitrides, SiC and diamond, and their differences were worse than predicting none (1.04 against 0.54 J/m²). The dipole is unchecked. Where two metals' barriers were calculated to differ by 0.65 eV or more, the measured difference was typically a third of that, so a ranking of metals is the calculation's, and may not hold in real contacts. The 25 electron barriers that were calculated at 0.6 eV or less, with 1.5 eV or more for holes, were 0.5 eV too low on average. About a fifth of the library was added after this comparison: most of its magnets, ordered alloys and semimetals, every crystal of over 24 atoms, and those with Pr, Nd or a noble gas. Eleven electron barriers with those metals, seven of them Cr's, were then 0.77 eV off, or 0.43 without Cr on BN, which was 2.2 eV too low. Three more were stopped unfinished.", "properties": {"electron barrier": {"bar": "missed, with an error in a change of substrate of 0.63 eV, against a bar of 0.40 and 1.31 for predicting no change", "least_change_taken_as_resolved": "0.65 eV"}, "hole barrier": {"bar": "missed, with an error in a change of substrate of 0.80 eV, against a bar of 0.40 and 1.71 for predicting no change", "least_change_taken_as_resolved": "0.8 eV"}}, "failed": {"a barrier's change between two metals on one substrate": "an error of 0.44 eV, against a bar of 0.40 and 0.38 for predicting no change", "work of separation": "an error in a change of 1.04 J/m², against a bar of 0.45 and 0.54 for predicting no change"}}, "known_limit": "Against measurements of liquid metals on crystals with a gap, this method's works of separation did worse than predicting no change. They are those of ideal, clean faces, and can be many times the measured ones, above all on diamond, SiC and nitrides. Our DFT code often warns that a k-mesh, which is shifted off Γ, lacks the crystal's symmetry. For 107 bulk crystals with that warning, the HSE06 gaps were within 0.1 eV of VASP's. Its effect on the slabs is untested.", "warnings": ["Nothing tests how far the two crystals would react in time, or whether this interface could be grown. Other faces, endings or oxygen contents can give very different values."], "substrate": {"formula": "CaF2", "space_group": "Fm-3m", "lattice_lengths_A": [5.427, 5.427, 5.427], "face": "(111)", "cells_in_the_ending": 1, "outer_planes_before_relaxing": "F, Ca at 0.8 Å, F at 1.6 Å", "on_the_relaxed_bare_face": "each element's outermost atom lies at a depth of 0.0 Å for F and 0.8 Å for Ca", "hse06_gap_eV": 9.49, "r2scan_rvv10_gap_without_spin_orbit_coupling_eV": 7.94, "spin_orbit_coupling_included": false, "bare_ionisation_energy_eV": 9.65, "bare_electron_affinity_eV": 0.16}, "film": {"formula": "Pd2Ge", "space_group": "P-62m", "lattice_lengths_A": [6.668, 6.668, 3.485], "face": "(10-10)", "cells_in_the_ending": 1, "outer_planes_before_relaxing": "Pd, Ge at 0.3 Å, Pd at 0.7 Å, Pd₂Ge at 2.3 Å", "on_the_relaxed_bare_face": "each element's outermost atom lies at a depth of 0.0 Å for Pd and 0.2 Å for Ge", "note": "The lattice lengths are the unstrained crystal's, and the bare levels the strained film's.", "bare_work_function_eV": 4.86}, "fit": "4 cells of Pd₂Ge(10-10) on 7 of CaF₂(111), with [0001] along [1-21], in 89.3 Å² and 198 atoms; the film is strained by +0.7% and −4.6% in the plane and +3.1% along its normal", "values": {"electron_barrier_eV": 4.05, "hole_barrier_eV": 5.44, "work_of_separation_J_per_m2": 0.45, "shortest_distance_across_A": 2.37, "interface_dipole_eV": 0.65}, "standard_errors": {}, "definitions": {"electron_barrier_eV": "The substrate's conduction edge less the Fermi level.", "hole_barrier_eV": "The Fermi level less the substrate's valence edge.", "work_of_separation_J_per_m2": "The energy to part the interface into two relaxed slabs, with the film still strained.", "shortest_distance_across_A": "The shortest distance between an atom of the substrate and one of the film.", "interface_dipole_eV": "How far joining raises the film's levels against the substrate's, from where a common vacuum level puts them."}, "search": ["the learned potential PET-MAD, with D3's dispersion, relaxed 30 placings of 3 pairs of endings, and has a work of separation of 0.67 J/m² for this one", "CaF₂ ends, before relaxing and in one cell of its face, in F, Ca at 0.8 Å, F at 1.6 Å", "Pd₂Ge ends, before relaxing and in one cell of its face, in Pd, Ge at 0.3 Å, Pd at 0.7 Å, Pd₂Ge at 2.3 Å"], "other_endings": ["in the same DFT with Pd₂Ge ending in Pd, Ge at 0.4 Å, Pd at 0.7 Å, Pd at 2.0 Å, which ranks 0.04 J/m² behind: electron barrier 3.94 eV, hole barrier 5.56 eV, dipole +0.62 eV and work of separation 0.48 J/m², with a bare work function of 4.72 eV for Pd₂Ge and Pd–F nearest across (its joined cell's furthest atom, of Pd, moved 0.17 Å)", "in the same DFT with Pd₂Ge ending in Pd₂Ge, Pd at 1.5 Å, Ge at 1.9 Å, Pd at 2.3 Å, which ranks 0.12 J/m² behind: electron barrier 4.05 eV, hole barrier 5.45 eV, dipole +0.55 eV and work of separation 0.41 J/m², with a bare work function of 4.76 eV for Pd₂Ge and Pd–F nearest across (its joined cell's furthest atom, of Pd, moved 0.32 Å)"], "bonding": "shortest distance across 2.37 Å (Pd–F, the film's atom first); contacts within 1.17 times their covalent radii and 0.7 Å of both atoms' shortest: Pd–Ca 2.2 per nm² at 3.45–3.61 Å", "structure": {"cell_A": [[0.0, 6.647, 0.0], [-13.431, -3.323, 0.0], [0.0, 0.0, 43.2]], "symbols": "F Ca F F Ca F F Ca F F Ca F F Ca F F Ca F F Ca F F Ca F F Ca F F Ca F F Ca F F Ca F F Ca F F Ca F F Ca F F Ca F F Ca F F Ca F F Ca F F Ca F F Ca F F Ca F F Ca F F Ca F F Ca F F Ca F F Ca F F Ca F F Ca F F Ca F F Ca F F Ca F F Ca F F Ca F F Ca F F Ca F F Ca F F Ca F F Ca F F Ca F F Ca F F Ca F Pd Ge Pd Pd Pd Ge Pd Ge Pd Pd Ge Pd Pd Pd Ge Pd Ge Pd Pd Ge Pd Pd Pd Ge Pd Ge Pd Pd Ge Pd Pd Pd Ge Pd Ge Pd Pd Ge Pd Pd Pd Ge Pd Ge Pd Pd Ge Pd Pd Pd Ge Pd Ge Pd Pd Ge Pd Pd Pd Ge Pd Ge Pd Pd Ge Pd Pd Pd Ge Pd Ge Pd", "substrate_atoms": 126, "positions_from_the_learned_potential_A": [[-11.51, 0.0, 6.71], [-9.59, 1.11, 7.52], [-11.51, 2.22, 8.31], [-9.59, 1.11, 9.85], [-11.52, 2.21, 10.63], [-11.51, -0.0, 11.42], [-11.51, 2.22, 12.99], [-11.51, -0.0, 13.78], [-9.59, 1.11, 14.56], [-11.51, -0.0, 16.13], [-9.59, 1.11, 16.91], [-11.51, 2.22, 17.69], [-9.59, 1.1, 19.28], [-11.51, 2.22, 20.02], [-11.52, 0.0, 20.85], [-11.5, 2.22, 22.4], [-11.49, 0.02, 23.14], [-9.58, 1.1, 24.04], [-7.67, 0.0, 6.71], [-5.75, 1.11, 7.52], [-7.67, 2.22, 8.31], [-5.76, 1.11, 9.85], [-7.68, 2.21, 10.63], [-7.67, -0.0, 11.42], [-7.67, 2.22, 12.99], [-7.67, 0.0, 13.78], [-5.76, 1.11, 14.56], [-7.67, 0.0, 16.13], [-5.76, 1.11, 16.91], [-7.67, 2.22, 17.69], [-5.75, 1.11, 19.29], [-7.68, 2.21, 20.02], [-7.68, -0.01, 20.85], [-7.67, 2.18, 22.4], [-7.69, -0.03, 23.16], [-5.74, 1.12, 24.01], [-9.59, 3.33, 6.71], [-7.67, 4.43, 7.52], [-9.59, -1.11, 8.31], [-7.67, 4.43, 9.85], [-9.6, -1.11, 10.63], [-9.59, 3.32, 11.42], [-9.59, -1.11, 12.99], [-9.59, 3.32, 13.78], [-7.67, 4.43, 14.56], [-9.59, 3.32, 16.13], [-7.67, 4.43, 16.91], [-9.59, -1.11, 17.69], [-7.67, 4.43, 19.28], [-9.59, -1.12, 20.02], [-9.59, 3.32, 20.86], [-9.6, -1.11, 22.4], [-9.58, 3.3, 23.16], [-7.69, 4.42, 23.93], [-3.83, 0.0, 6.71], [-1.92, 1.11, 7.52], [-3.83, 2.22, 8.31], [-1.92, 1.11, 9.85], [-3.84, 2.21, 10.63], [-3.84, -0.0, 11.42], [-3.84, 2.22, 12.99], [-3.84, 0.0, 13.78], [-1.92, 1.11, 14.56], [-3.84, 0.0, 16.13], [-1.92, 1.11, 16.91], [-3.84, 2.22, 17.69], [-1.92, 1.11, 19.29], [-3.83, 2.22, 20.03], [-3.82, 0.01, 20.88], [-3.84, 2.23, 22.42], [-3.82, 0.02, 23.18], [-1.92, 1.1, 24.01], [-5.75, 3.33, 6.71], [-3.84, 4.43, 7.52], [-5.75, -1.11, 8.31], [-3.84, 4.43, 9.85], [-5.76, -1.11, 10.63], [-5.76, 3.32, 11.42], [-5.76, -1.11, 12.99], [-5.76, 3.32, 13.78], [-3.84, 4.43, 14.56], [-5.76, 3.32, 16.13], [-3.84, 4.43, 16.91], [-5.76, -1.11, 17.69], [-3.83, 4.43, 19.29], [-5.75, -1.1, 20.03], [-5.76, 3.33, 20.85], [-5.74, -1.09, 22.42], [-5.78, 3.33, 23.13], [-3.88, 4.44, 24.04], [-13.43, -3.32, 6.71], [-11.51, -2.22, 7.52], [-13.43, -1.11, 8.31], [-11.51, -2.22, 9.85], [-0.0, 2.21, 10.63], [-13.43, 3.32, 11.42], [-13.43, -1.11, 12.99], [0.0, 0.0, 13.78], [-11.51, -2.22, 14.56], [0.0, 0.0, 16.13], [-11.51, -2.22, 16.91], [-13.43, -1.11, 17.69], [-11.52, -2.22, 19.29], [-0.01, 2.22, 20.03], [-0.01, -0.0, 20.86], [-13.43, -1.1, 22.42], [-0.02, 6.64, 23.15], [-11.51, -2.21, 23.95], [-1.91, 3.33, 6.71], [-13.43, 1.11, 7.52], [-1.91, 5.54, 8.31], [-13.43, 1.11, 9.85], [-1.92, 5.54, 10.63], [-1.92, 3.32, 11.42], [-1.92, 5.54, 12.99], [-1.92, 3.32, 13.78], [-13.43, 1.11, 14.56], [-1.92, 3.32, 16.13], [0.0, 4.43, 16.91], [-1.92, 5.54, 17.69], [-0.01, 4.43, 19.29], [-1.92, 5.53, 20.03], [-1.92, 3.32, 20.88], [-1.93, 5.52, 22.44], [-1.91, 3.31, 23.19], [-13.38, 1.12, 24.01], [-8.47, 1.18, 36.49], [-3.58, -0.48, 36.25], [-6.05, -0.48, 36.06], [-4.33, 1.18, 34.38], [-8.71, -0.48, 34.24], [-6.87, 1.18, 34.43], [-6.04, -0.48, 32.74], [-10.31, -0.48, 32.36], [-8.24, 1.18, 31.99], [-4.89, 1.18, 30.73], [-6.94, -0.46, 30.4], [-9.4, -0.41, 30.01], [-7.64, 1.18, 28.32], [-5.34, -0.59, 28.51], [-10.24, 1.17, 28.26], [-9.37, -0.52, 26.67], [-6.9, -0.61, 26.56], [-5.15, 1.18, 26.32], [-1.75, 1.18, 36.49], [-10.29, 2.84, 36.25], [-12.76, 2.84, 36.06], [-11.04, -2.14, 34.38], [-1.99, -0.48, 34.24], [-0.16, 1.18, 34.43], [-12.75, 2.84, 32.74], [-3.59, -0.48, 32.36], [-1.52, 1.18, 31.99], [-11.56, -2.14, 30.79], [-0.23, 6.16, 30.41], [-2.69, -0.53, 30.01], [-1.01, 1.18, 28.5], [-12.05, 2.9, 28.52], [-3.59, 1.18, 28.37], [-2.67, -0.39, 26.69], [-0.21, 6.28, 26.58], [-11.7, -2.16, 26.21], [-8.47, 4.5, 36.49], [-3.58, 2.84, 36.25], [-6.05, 2.84, 36.06], [-4.33, 4.5, 34.38], [-8.71, 2.84, 34.24], [-6.87, 4.5, 34.43], [-6.04, 2.84, 32.74], [-10.31, 2.84, 32.36], [-8.24, 4.5, 31.99], [-4.88, 4.5, 30.81], [-6.95, 2.83, 30.4], [-9.41, 2.78, 30.0], [-7.71, 4.51, 28.49], [-5.33, 2.95, 28.51], [-10.2, -2.13, 28.35], [-9.36, 2.88, 26.7], [-6.89, 2.97, 26.55], [-4.94, 4.51, 26.17], [-1.75, 4.5, 36.49], [-10.29, -0.48, 36.25], [-12.76, -0.48, 36.06], [-11.04, 1.18, 34.38], [-1.99, 2.84, 34.24], [-0.16, 4.5, 34.43], [-12.75, -0.48, 32.74], [-3.59, 2.84, 32.36], [-1.52, 4.5, 31.99], [-11.63, 1.18, 30.74], [-0.23, 2.85, 30.41], [-2.69, 2.89, 30.01], [-0.92, 4.5, 28.33], [-12.06, -0.54, 28.51], [-3.42, 4.5, 28.25], [-2.65, 2.75, 26.7], [-0.2, 2.73, 26.55], [-11.88, 1.19, 26.31]], "relaxed_positions_A": [[-11.51, 0.0, 6.71], [-9.59, 1.11, 7.52], [-11.51, 2.22, 8.31], [-9.59, 1.11, 9.85], [-11.52, 2.21, 10.63], [-11.51, -0.0, 11.42], [-11.51, 2.22, 12.99], [-11.51, 0.0, 13.78], [-9.59, 1.11, 14.56], [-11.51, 0.0, 16.13], [-9.59, 1.11, 16.91], [-11.51, 2.22, 17.69], [-9.59, 1.11, 19.25], [-11.51, 2.22, 20.04], [-11.52, 0.0, 20.81], [-11.5, 2.22, 22.36], [-11.5, 0.01, 23.14], [-9.58, 1.1, 23.95], [-7.67, 0.0, 6.71], [-5.75, 1.11, 7.52], [-7.67, 2.22, 8.31], [-5.76, 1.11, 9.85], [-7.68, 2.21, 10.63], [-7.67, -0.0, 11.42], [-7.67, 2.22, 12.99], [-7.67, 0.0, 13.78], [-5.76, 1.11, 14.56], [-7.67, 0.0, 16.13], [-5.76, 1.11, 16.91], [-7.67, 2.22, 17.69], [-5.75, 1.11, 19.26], [-7.68, 2.21, 20.03], [-7.67, -0.01, 20.81], [-7.67, 2.18, 22.36], [-7.69, -0.02, 23.15], [-5.74, 1.12, 23.94], [-9.59, 3.33, 6.71], [-7.67, 4.43, 7.52], [-9.59, -1.11, 8.31], [-7.67, 4.43, 9.85], [-9.6, -1.11, 10.63], [-9.59, 3.32, 11.42], [-9.59, -1.11, 12.99], [-9.59, 3.32, 13.78], [-7.67, 4.43, 14.56], [-9.59, 3.32, 16.13], [-7.67, 4.43, 16.91], [-9.59, -1.11, 17.69], [-7.67, 4.43, 19.25], [-9.59, -1.11, 20.03], [-9.59, 3.32, 20.82], [-9.61, -1.1, 22.35], [-9.58, 3.3, 23.15], [-7.7, 4.42, 23.82], [-3.83, 0.0, 6.71], [-1.92, 1.11, 7.52], [-3.83, 2.22, 8.31], [-1.92, 1.11, 9.85], [-3.84, 2.21, 10.63], [-3.84, -0.0, 11.42], [-3.84, 2.22, 12.99], [-3.84, 0.0, 13.78], [-1.92, 1.11, 14.56], [-3.84, 0.0, 16.13], [-1.92, 1.11, 16.91], [-3.84, 2.22, 17.69], [-1.92, 1.11, 19.26], [-3.83, 2.22, 20.04], [-3.83, 0.01, 20.83], [-3.84, 2.23, 22.37], [-3.83, 0.01, 23.18], [-1.93, 1.11, 23.91], [-5.75, 3.33, 6.71], [-3.84, 4.43, 7.52], [-5.75, -1.11, 8.31], [-3.84, 4.43, 9.85], [-5.76, -1.11, 10.63], [-5.76, 3.32, 11.42], [-5.76, -1.11, 12.99], [-5.76, 3.32, 13.78], [-3.84, 4.43, 14.56], [-5.76, 3.32, 16.13], [-3.84, 4.43, 16.91], [-5.76, -1.11, 17.69], [-3.84, 4.43, 19.26], [-5.75, -1.1, 20.04], [-5.76, 3.33, 20.82], [-5.74, -1.09, 22.37], [-5.77, 3.33, 23.13], [-3.86, 4.43, 23.97], [-13.43, -3.32, 6.71], [-11.51, -2.22, 7.52], [-13.43, -1.11, 8.31], [-11.51, -2.22, 9.85], [-0.0, 2.21, 10.63], [-13.43, 3.32, 11.42], [-13.43, -1.11, 12.99], [0.0, 0.0, 13.78], [-11.51, -2.22, 14.56], [0.0, 0.0, 16.13], [-11.51, -2.22, 16.91], [-13.43, -1.11, 17.69], [-11.52, -2.22, 19.26], [-0.0, 2.22, 20.04], [-0.01, -0.0, 20.83], [-13.43, -1.11, 22.37], [-0.02, 6.64, 23.15], [-11.5, -2.22, 23.89], [-1.91, 3.33, 6.71], [-13.43, 1.11, 7.52], [-1.91, 5.54, 8.31], [-13.43, 1.11, 9.85], [-1.92, 5.54, 10.63], [-1.92, 3.32, 11.42], [-1.92, 5.54, 12.99], [-1.92, 3.32, 13.78], [-13.43, 1.11, 14.56], [-1.92, 3.32, 16.13], [0.0, 4.43, 16.91], [-1.92, 5.54, 17.69], [-0.0, 4.43, 19.26], [-1.92, 5.54, 20.04], [-1.92, 3.32, 20.83], [-1.93, 5.52, 22.39], [-1.91, 3.31, 23.18], [-13.4, 1.11, 23.91], [-8.45, 1.18, 36.53], [-3.56, -0.48, 36.29], [-6.03, -0.48, 36.1], [-4.31, 1.18, 34.42], [-8.69, -0.48, 34.28], [-6.85, 1.18, 34.47], [-6.02, -0.48, 32.78], [-10.29, -0.48, 32.4], [-8.22, 1.18, 32.03], [-4.86, 1.18, 30.77], [-6.94, -0.47, 30.45], [-9.38, -0.41, 30.04], [-7.64, 1.18, 28.32], [-5.37, -0.58, 28.56], [-10.26, 1.17, 28.29], [-9.38, -0.53, 26.71], [-6.91, -0.62, 26.57], [-5.16, 1.18, 26.38], [-1.73, 1.18, 36.53], [-10.27, 2.84, 36.29], [-12.74, 2.84, 36.1], [-11.02, -2.14, 34.42], [-1.97, -0.48, 34.28], [-0.14, 1.18, 34.47], [-12.73, 2.84, 32.78], [-3.57, -0.48, 32.4], [-1.5, 1.18, 32.03], [-11.52, -2.14, 30.83], [-0.22, 6.15, 30.45], [-2.67, -0.54, 30.04], [-1.01, 1.18, 28.56], [-12.08, 2.89, 28.56], [-3.61, 1.18, 28.43], [-2.68, -0.36, 26.72], [-0.22, 6.31, 26.6], [-11.7, -2.14, 26.25], [-8.45, 4.5, 36.53], [-3.56, 2.84, 36.29], [-6.03, 2.84, 36.1], [-4.31, 4.5, 34.42], [-8.69, 2.84, 34.28], [-6.85, 4.5, 34.47], [-6.02, 2.84, 32.78], [-10.29, 2.84, 32.4], [-8.22, 4.5, 32.03], [-4.85, 4.5, 30.85], [-6.94, 2.83, 30.45], [-9.39, 2.77, 30.04], [-7.72, 4.51, 28.53], [-5.37, 2.94, 28.55], [-10.23, -2.13, 28.4], [-9.37, 2.89, 26.74], [-6.91, 2.99, 26.57], [-4.95, 4.52, 26.21], [-1.73, 4.5, 36.53], [-10.27, -0.48, 36.29], [-12.74, -0.48, 36.1], [-11.02, 1.18, 34.42], [-1.97, 2.84, 34.28], [-0.14, 4.5, 34.47], [-12.73, -0.48, 32.78], [-3.57, 2.84, 32.4], [-1.5, 4.5, 32.03], [-11.61, 1.18, 30.78], [-0.22, 2.86, 30.45], [-2.67, 2.9, 30.04], [-0.94, 4.51, 28.31], [-12.09, -0.53, 28.55], [-3.45, 4.51, 28.27], [-2.67, 2.73, 26.74], [-0.22, 2.71, 26.57], [-11.9, 1.19, 26.36]], "largest_force_eV_per_A": 0.049}, "run_times": ["structure search with the learned potential PET-MAD and D3 (198 atoms): 267 s on 16 vCPUs (Intel Xeon).", "r²SCAN+rVV10 potentials and edges of a bulk crystal in our DFT code (3 atoms): 9 s on 16 vCPUs (Intel Xeon).", "HSE06 band edges of a bulk crystal in our DFT code (3 atoms): 5 s on 16 vCPUs (Intel Xeon).", "r²SCAN+rVV10 relaxation of a slab in our DFT code, 7 runs (72 to 198 atoms): 136 to 1,743 s each on 16 vCPUs (AMD EPYC, Intel Xeon).", "r²SCAN+rVV10 single point of a slab in our DFT code, 3 runs (198 atoms): 561 to 854 s each on 60 vCPUs (Intel Xeon).", "r²SCAN+rVV10 single point of a slab in our DFT code, 4 runs (72 to 126 atoms): 128 to 585 s each on 16 vCPUs (AMD EPYC, Intel Xeon)."]}